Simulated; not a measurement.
{"material": "P4₂/mnm SnO₂(100) on Pm-3m KNiF₃(110)", "family": "junctions of semiconductors and insulators", "design": {"substrate": "KNiF3", "film": "SnO2", "fit": 1}, "method": "One abrupt interface between two stoichiometric slabs in vacuum, at 0 K, with the film strained to the substrate. Indices are on the axes of each space group's standard setting. Each crystal was relaxed beforehand in r²SCAN+rVV10 in VASP. The learned potential PET-MAD ranked its faces and endings, and with D3 chose the arrangement, and but for magnetic metals and some other magnets set the film's thinning and inner displacements and each slab's far face, which DFT holds as they are. r²SCAN+rVV10 in our DFT code (PAW, 480 eV, dipole correction) relaxed up to 6 Å on each side of the interface, and the same atoms of each slab alone, for up to three pairs of endings. The values are those of the pair with the highest work of separation less the cost of its two cuts, which is the potential's less what the bare slabs gain in DFT. Band edges are those of the unstrained bulk crystals in HSE06, plus any spin–orbit shift from r²SCAN in VASP, lined up by the atoms' potentials in each slab's middle, and followed to the interface along any field there.", "check_against_measurements": {"summary": "The valence offsets were compared with published measurements on 103 pairs, whatever face was measured, and the conduction offsets on 40, many of them derived from measured gaps. They were 0.91 and 0.93 eV off (root mean square). Half of the valence offsets were within 0.38 eV, but 19 missed by over 1 eV, and the worst by 3.9 eV. Sorted afterwards, those with a face that is said to be made neutral by a partly filled plane, or with a warning of a field, did no better than predicting no change, and those with a gap of over 6 eV were about 1.2 eV off. The work and the dipole are unchecked. About a fifth of the library was added after this comparison: most of its magnets, ordered alloys and semimetals, every crystal of over 24 atoms, and those with Pr, Nd or a noble gas.", "properties": {"valence offset": {"bar": "missed, with a mean error in a change of 0.92 eV, against a bar of 0.35 and 1.76 for predicting no change", "least_change_taken_as_resolved": "0.95 eV"}, "conduction offset": {"bar": "missed, with a mean error in a change of 0.70 eV, against a bar of 0.35 and 1.42 for predicting no change", "least_change_taken_as_resolved": "0.95 eV"}}}, "known_limit": "Our DFT code often warns that a k-mesh, which is shifted off Γ, lacks the crystal's symmetry. For 107 bulk crystals with that warning, the HSE06 gaps were within 0.1 eV of VASP's. Its effect on the slabs is untested.", "warnings": ["HSE06 can miss a magnet's gap by over 1 eV. It makes those of iron(III)'s and chromium(III)'s oxides too wide, and those of manganese(II)'s compounds too narrow.", "Nothing tests how far the two crystals would react in time, or whether this interface could be grown. Other faces, endings or oxygen contents can give very different values."], "caution": "Some of these results are doubtful; see the notes after them.", "substrate": {"formula": "KNiF3", "space_group": "Pm-3m", "lattice_lengths_A": [3.974, 3.974, 3.974], "face": "(110)", "cells_in_the_ending": 1, "outer_planes_before_relaxing": "F₂, K₂Ni₂F₂ at 1.4 Å, F₄ at 2.8 Å (the cut goes through a plane of F₄, and leaves it partly filled, with F₂)", "on_the_relaxed_bare_face": "each element's outermost atom lies at a depth of 0.0 Å for F, 1.0 Å for K and 1.2 Å for Ni", "space_group_note": "The group is that without the spins. The cell was relaxed in a magnetic order of lower symmetry.", "hse06_gap_eV": 6.24, "r2scan_rvv10_gap_without_spin_orbit_coupling_eV": 3.26, "spin_orbit_coupling_included": false, "bare_ionisation_energy_eV": 8.71, "bare_electron_affinity_eV": 2.46}, "film": {"formula": "SnO2", "space_group": "P4_2/mnm", "lattice_lengths_A": [4.752, 4.752, 3.205], "face": "(100)", "cells_in_the_ending": 1, "outer_planes_before_relaxing": "O, Sn at 0.9 Å, O at 1.8 Å, O at 2.4 Å", "on_the_relaxed_bare_face": "each element's outermost atom lies at a depth of 0.0 Å for O and 1.0 Å for Sn", "note": "The lattice lengths are the unstrained crystal's, and the bare levels the strained film's.", "hse06_gap_eV": 2.85, "r2scan_rvv10_gap_without_spin_orbit_coupling_eV": 1.75, "spin_orbit_coupling_included": true, "bare_ionisation_energy_eV": 9.13, "bare_electron_affinity_eV": 6.28}, "fit": "3 cells of SnO₂(100) on 1 of KNiF₃(110), with [01-1] along [1-10], in 44.7 Å² and 142 atoms; the film is strained by +1.2% and −3.4% in the plane and +1.6% along its normal", "values": {"valence_offset_eV": 0.67, "conduction_offset_eV": -2.73, "work_of_separation_J_per_m2": 1.71, "shortest_distance_across_A": 2.0, "interface_dipole_eV": 1.09, "alignment": "straddling (type I), with the lower conduction edge in SnO₂ and the higher valence edge in SnO₂"}, "standard_errors": {}, "definitions": {"valence_offset_eV": "The film's valence edge less the substrate's.", "conduction_offset_eV": "The film's conduction edge less the substrate's.", "work_of_separation_J_per_m2": "The energy to part the interface into two relaxed slabs, with the film still strained.", "shortest_distance_across_A": "The shortest distance between an atom of the substrate and one of the film.", "interface_dipole_eV": "How far joining raises the film's levels against the substrate's, from where a common vacuum level puts them."}, "search": ["the learned potential PET-MAD, with D3's dispersion, relaxed 32 placings, and has a work of separation of 1.53 J/m² for this one", "KNiF₃ ends, before relaxing and in one cell of its face, in F₂, K₂Ni₂F₂ at 1.4 Å, F₄ at 2.8 Å (the cut goes through a plane of F₄, and leaves it partly filled, with F₂)", "SnO₂ ends, before relaxing and in one cell of its face, in O, Sn at 0.9 Å, O at 1.8 Å, O at 2.4 Å", "the potential has no spin, and was given Mg in place of Ni"], "other_endings": [], "bonding": "shortest distance across 2.00 Å (O–Ni, the film's atom first); contacts within 1.17 times their covalent radii and 0.7 Å of both atoms' shortest: O–Ni 4.5 per nm² at 2.00 Å, Sn–F 4.5 per nm² at 2.06–2.09 Å, O–K 2.2 per nm² at 2.40 Å", "magnetism": ["bulk KNiF₃ is antiferromagnetic, with 1.7 µB on Ni, which came lowest from 4 collinear starts in VASP's r²SCAN before it was relaxed, by 38 meV for each magnetic atom; longer and non-collinear orders weren't tried, and the real crystal's may differ", "in our DFT code's spheres, which differ from VASP's, its magnetic atoms nearest the interface have 1.7 µB on Ni, against 1.6 µB on Ni at the bare face; inside the slab they have 1.7 µB on Ni", "KNiF₃'s cells are counted as magnetic ones, and its slab's moments needn't cancel", "with spins started as in the bulk, the joined cell has 0.0 µB, and its parts 0.0"], "moments_of_the_structures_atoms_bohr_magnetons": [0.05, -0.05, 0.0, 1.62, 0.0, 0.0, -1.62, -0.0, 0.01, -0.02, -0.01, 0.02, 0.0, 1.67, 0.0, 0.0, -1.67, -0.0, 0.0, 0.0, -0.0, -0.0, -0.0, 1.68, -0.0, 0.0, -1.68, 0.0, 0.0, -0.0, -0.0, 0.0, -0.0, 1.68, -0.0, -0.0, -1.68, -0.0, 0.0, 0.0, 0.0, -0.0, -0.0, 1.68, 0.0, -0.0, -1.67, 0.0, 0.0, 0.0, -0.0, -0.0, 0.0, 1.68, 0.0, 0.0, -1.68, 0.0, -0.01, -0.0, 0.0, 0.01, 0.0, 1.68, -0.0, 0.0, -1.67, -0.0, -0.04, 0.03, 0.0, 0.0, -0.0, 0.0, -0.0, 0.0, 0.0, 0.0, 0.0, 0.0, 0.0, 0.0, 0.0, 0.0, -0.0, 0.0, 0.0, -0.0, 0.0, -0.0, 0.0, -0.0, -0.0, 0.0, 0.0, 0.0, -0.0, -0.0, -0.0, 0.0, 0.0, 0.0, -0.0, 0.0, 0.0, 0.0, 0.0, 0.0, 0.0, 0.0, 0.0, -0.0, 0.0, 0.0, -0.0, 0.01, 0.0, -0.05, 0.0, -0.0, 0.0, -0.0, -0.0, 0.0, 0.0, -0.0, -0.0, 0.0, 0.0, -0.0, 0.0, 0.0, 0.0, 0.0, 0.0, -0.0, 0.0, -0.0, 0.0, 0.0, 0.0, 0.04], "structure": {"cell_A": [[5.62, 0.0, 0.0], [0.0, 7.948, 0.0], [0.0, 0.0, 53.76]], "symbols": "F F K Ni F K Ni F F F F F K Ni F K Ni F F F F F K Ni F K Ni F F F F F K Ni F K Ni F F F F F K Ni F K Ni F F F F F K Ni F K Ni F F F F F K Ni F K Ni F F F O Sn O O Sn O O Sn O O Sn O O Sn O O Sn O O Sn O O Sn O O Sn O O Sn O O Sn O O Sn O O Sn O O Sn O O Sn O O Sn O O Sn O O Sn O O Sn O O Sn O O Sn O O Sn O O Sn O O Sn O", "substrate_atoms": 70, "positions_from_the_learned_potential_A": [[4.23, 3.98, 7.45], [4.23, 0.0, 7.45], [2.95, 1.99, 8.44], [5.57, 3.98, 8.74], [0.22, 5.96, 8.64], [2.95, 5.96, 8.45], [5.57, 0.0, 8.74], [0.22, 1.99, 8.64], [1.54, 0.0, 9.91], [4.31, 0.0, 10.18], [1.54, 3.97, 9.9], [4.32, 3.97, 10.18], [0.03, 5.96, 11.48], [2.82, 0.0, 11.44], [2.8, 1.99, 11.45], [0.03, 1.98, 11.48], [2.82, 3.97, 11.44], [2.8, 5.96, 11.45], [4.22, 3.97, 12.85], [1.4, 3.97, 12.85], [4.22, 0.0, 12.85], [1.4, 0.0, 12.85], [2.81, 1.99, 14.26], [0.0, 3.97, 14.26], [0.0, 5.96, 14.26], [2.81, 5.96, 14.26], [0.0, 0.0, 14.26], [0.0, 1.99, 14.26], [1.4, 0.0, 15.66], [4.22, 0.0, 15.66], [1.4, 3.97, 15.66], [4.22, 3.97, 15.66], [0.0, 5.96, 17.07], [2.81, 0.0, 17.07], [2.81, 1.99, 17.07], [0.0, 1.99, 17.07], [2.81, 3.97, 17.07], [2.81, 5.96, 17.07], [4.22, 3.97, 18.47], [1.4, 3.97, 18.47], [4.22, 0.0, 18.47], [1.4, 0.0, 18.47], [2.81, 1.99, 19.88], [0.0, 3.97, 19.88], [0.0, 5.96, 19.88], [2.81, 5.96, 19.88], [0.0, 0.0, 19.88], [0.0, 1.99, 19.88], [1.42, 0.01, 21.25], [4.23, 0.01, 21.27], [1.39, 3.96, 21.29], [4.2, 3.96, 21.26], [5.61, 5.94, 22.69], [2.81, 7.94, 22.65], [2.81, 1.99, 22.67], [0.01, 2.0, 22.64], [2.81, 3.98, 22.69], [2.8, 5.96, 22.57], [4.23, 4.06, 24.08], [1.41, 4.03, 24.16], [4.21, 7.86, 24.1], [1.38, 7.87, 24.03], [2.87, 1.98, 25.32], [5.58, 3.9, 25.65], [5.58, 5.97, 25.78], [2.77, 5.98, 25.2], [0.04, 0.05, 25.51], [5.58, 1.98, 25.19], [1.61, 0.45, 26.77], [3.94, 3.64, 26.83], [0.14, 5.87, 46.31], [1.57, 6.84, 45.29], [1.52, 4.89, 44.43], [0.53, 7.57, 43.73], [4.43, 6.8, 42.85], [2.74, 6.01, 41.94], [5.56, 6.0, 41.35], [1.61, 6.8, 40.44], [1.39, 4.98, 39.49], [0.45, 7.63, 38.98], [4.42, 6.8, 38.03], [2.77, 5.98, 37.08], [5.58, 5.98, 36.56], [1.61, 6.8, 35.61], [1.39, 4.98, 34.66], [0.45, 7.63, 34.15], [4.42, 6.8, 33.2], [2.74, 6.01, 32.29], [5.55, 5.99, 31.71], [1.6, 6.8, 30.8], [1.49, 4.91, 29.93], [0.49, 7.58, 29.27], [4.35, 6.84, 28.46], [2.77, 6.0, 27.6], [2.01, 0.57, 46.31], [3.44, 1.54, 45.29], [3.39, 7.54, 44.43], [2.4, 2.27, 43.73], [0.68, 1.5, 42.85], [4.62, 0.71, 41.94], [1.81, 0.7, 41.35], [3.48, 1.51, 40.44], [3.26, 7.63, 39.49], [2.32, 2.33, 38.98], [0.67, 1.51, 38.03], [4.64, 0.68, 37.08], [1.83, 0.68, 36.56], [3.48, 1.51, 35.61], [3.26, 7.63, 34.66], [2.32, 2.33, 34.15], [0.67, 1.51, 33.2], [4.62, 0.71, 32.28], [1.79, 0.72, 31.7], [3.48, 1.52, 30.8], [3.29, 7.61, 29.96], [2.4, 2.25, 29.2], [0.65, 1.51, 28.27], [4.71, 0.48, 27.27], [3.88, 3.22, 46.31], [5.31, 4.19, 45.29], [5.27, 2.24, 44.43], [4.27, 4.92, 43.73], [2.56, 4.15, 42.85], [0.87, 3.36, 41.94], [3.68, 3.35, 41.35], [5.36, 4.15, 40.44], [5.13, 2.33, 39.49], [4.2, 4.98, 38.98], [2.55, 4.16, 38.03], [0.9, 3.33, 37.08], [3.71, 3.33, 36.56], [5.36, 4.15, 35.61], [5.13, 2.33, 34.66], [4.2, 4.98, 34.15], [2.55, 4.16, 33.2], [0.89, 3.34, 32.28], [3.69, 3.36, 31.69], [5.4, 4.13, 30.78], [5.17, 2.29, 29.81], [4.35, 4.92, 29.26], [2.59, 4.16, 28.37], [1.08, 3.3, 27.27]], "relaxed_positions_A": [[4.23, 3.98, 7.45], [4.23, 0.0, 7.45], [2.95, 1.99, 8.44], [5.57, 3.98, 8.74], [0.22, 5.96, 8.64], [2.95, 5.96, 8.45], [5.57, 0.0, 8.74], [0.22, 1.99, 8.64], [1.54, 0.0, 9.91], [4.31, 0.0, 10.18], [1.54, 3.97, 9.9], [4.32, 3.97, 10.18], [0.03, 5.96, 11.48], [2.82, 0.0, 11.44], [2.8, 1.99, 11.45], [0.03, 1.98, 11.48], [2.82, 3.97, 11.44], [2.8, 5.96, 11.45], [4.22, 3.97, 12.85], [1.4, 3.97, 12.85], [4.22, 0.0, 12.85], [1.4, 0.0, 12.85], [2.81, 1.99, 14.26], [0.0, 3.97, 14.26], [0.0, 5.96, 14.26], [2.81, 5.96, 14.26], [0.0, 0.0, 14.26], [0.0, 1.99, 14.26], [1.4, 0.0, 15.66], [4.22, 0.0, 15.66], [1.4, 3.97, 15.66], [4.22, 3.97, 15.66], [0.0, 5.96, 17.07], [2.81, 0.0, 17.07], [2.81, 1.99, 17.07], [0.0, 1.99, 17.07], [2.81, 3.97, 17.07], [2.81, 5.96, 17.07], [4.22, 3.97, 18.47], [1.4, 3.97, 18.47], [4.22, 0.0, 18.47], [1.4, 0.0, 18.47], [2.81, 1.99, 19.88], [0.0, 3.97, 19.88], [0.0, 5.96, 19.88], [2.81, 5.96, 19.88], [0.0, 0.0, 19.88], [0.0, 1.99, 19.88], [1.42, 0.02, 21.26], [4.23, 0.01, 21.29], [1.4, 3.96, 21.31], [4.2, 3.96, 21.28], [5.61, 5.94, 22.68], [2.81, 7.94, 22.68], [2.82, 1.99, 22.69], [0.0, 2.0, 22.64], [2.81, 3.98, 22.72], [2.8, 5.96, 22.57], [4.26, 4.09, 24.11], [1.41, 4.05, 24.2], [4.2, 7.85, 24.14], [1.34, 7.85, 24.03], [2.88, 1.96, 25.3], [5.58, 3.9, 25.71], [5.53, 5.97, 26.0], [2.76, 5.99, 25.2], [0.03, 0.06, 25.58], [5.6, 1.99, 25.18], [1.62, 0.46, 26.8], [3.93, 3.59, 26.87], [0.14, 5.87, 46.3], [1.57, 6.84, 45.28], [1.52, 4.89, 44.41], [0.53, 7.57, 43.71], [4.44, 6.8, 42.83], [2.75, 6.0, 41.92], [5.56, 6.0, 41.33], [1.62, 6.8, 40.42], [1.39, 4.98, 39.47], [0.46, 7.63, 38.96], [4.43, 6.8, 38.01], [2.78, 5.98, 37.06], [5.59, 5.98, 36.55], [1.62, 6.8, 35.6], [1.39, 4.98, 34.64], [0.46, 7.63, 34.13], [4.43, 6.8, 33.18], [2.75, 6.01, 32.27], [5.56, 6.0, 31.7], [1.61, 6.8, 30.77], [1.49, 4.9, 29.92], [0.49, 7.58, 29.25], [4.37, 6.82, 28.42], [2.75, 6.01, 27.6], [2.02, 0.57, 46.3], [3.45, 1.54, 45.28], [3.4, 7.54, 44.41], [2.41, 2.27, 43.71], [0.69, 1.5, 42.83], [4.62, 0.71, 41.92], [1.82, 0.7, 41.33], [3.49, 1.5, 40.42], [3.26, 7.63, 39.47], [2.33, 2.33, 38.96], [0.68, 1.5, 38.01], [4.65, 0.68, 37.06], [1.84, 0.68, 36.55], [3.49, 1.5, 35.6], [3.26, 7.63, 34.64], [2.33, 2.33, 34.13], [0.68, 1.5, 33.18], [4.62, 0.71, 32.26], [1.8, 0.71, 31.68], [3.48, 1.52, 30.78], [3.31, 7.61, 29.92], [2.4, 2.25, 29.19], [0.65, 1.51, 28.28], [4.69, 0.52, 27.27], [3.89, 3.22, 46.3], [5.32, 4.19, 45.28], [5.27, 2.24, 44.41], [4.28, 4.92, 43.71], [2.56, 4.15, 42.83], [0.88, 3.36, 41.92], [3.69, 3.35, 41.33], [5.36, 4.15, 40.42], [5.14, 2.33, 39.47], [4.2, 4.98, 38.96], [2.55, 4.15, 38.01], [0.9, 3.33, 37.06], [3.71, 3.33, 36.55], [5.36, 4.15, 35.6], [5.14, 2.33, 34.64], [4.2, 4.98, 34.13], [2.55, 4.15, 33.18], [0.89, 3.34, 32.27], [3.69, 3.36, 31.68], [5.4, 4.14, 30.78], [5.17, 2.29, 29.81], [4.36, 4.92, 29.25], [2.59, 4.17, 28.37], [1.06, 3.3, 27.28]], "largest_force_eV_per_A": 0.064}, "notes_on_the_results": {"warnings": ["KNiF₃'s bare levels, and so the dipole, are those of its partly filled plane, and may be far from a real surface's. So may the line-up, where the crystals hardly bond.", "The joined cell has rearranged, moving an atom of F in KNiF₃ by 2.6 Å, and another search could end elsewhere.", "Alone, the slab of KNiF₃ has rearranged, moving an atom of F by 2.7 Å, much as in the joined cell. Its bare levels are that slab's, and the work is measured against it."]}, "run_times": ["structure search with the learned potential PET-MAD and D3 (142 atoms): 469 s on 16 vCPUs (AMD EPYC).", "r²SCAN+rVV10 potentials and edges of a bulk crystal in our DFT code, 2 runs (6 to 10 atoms): 6 to 12 s each on 16 vCPUs (Intel Xeon).", "HSE06 band edges of a bulk crystal in our DFT code, 2 runs (6 to 10 atoms): 5 to 20 s each on 16 vCPUs (AMD EPYC).", "r²SCAN+rVV10 relaxation of a slab in our DFT code, 3 runs (70 to 142 atoms): 95 to 1,027 s each on 16 vCPUs (Intel Xeon).", "r²SCAN+rVV10 single point of a slab in our DFT code (142 atoms): 203 s on 60 vCPUs (Intel Xeon).", "r²SCAN+rVV10 single point of a slab in our DFT code, 2 runs (70 to 72 atoms): 71 to 132 s each on 16 vCPUs (Intel Xeon)."]}